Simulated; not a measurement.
{"formula": "Zr2Mn3Ge", "space_group": "P6_3/mmc", "property": "plasma frequency and Fermi velocity", "method": {"name": "r²SCAN", "program": "The DFT code and BoltzTraP2 26.3.1", "known_error": "In our tests on 28 metals, its plasma frequencies missed the measured ones by 13% in the median and were mostly too high, most of all in the magnets Fe and FeSn, at 1.7 and 2.6 times the measured."}, "notes": ["BoltzTraP2 interpolated the bands from 1608 irreducible k-points. The sums over the Fermi surface are at 300 K, without spin–orbit coupling, averaged over magnetic domains. The plasma frequency is Drude's, unscreened. All electrons are taken to have one mean free path λ, which isn't calculated. Correlations that make electrons heavier are left out.", "These are the figures of the magnetic order that is given, and can change much with that order.", "The remaining notes are on the crystal's structure and ground state.", "r²SCAN can give a metal moments that are too large, or that the real one lacks, and can choose the wrong order.", "r²SCAN's large moments on Mn made several metals' volumes over 5% too large in our tests."], "caution": "The crystal's structure or ground state is in some doubt; see the notes after the results.", "structure": {"cell": {"a": 5.292, "c": 8.311}, "sites": [["Zr", "4f", "1/3", "2/3", 0.0552], ["Mn", "6h", 0.8291, 0.6582, 0.25], ["Ge", "2a", 0, 0, 0]], "relaxed_in": "r²SCAN", "starting_structure": "a guess, made by putting other elements into another crystal's structure, and relaxing or resizing it with learned potentials"}, "values": {"plasma_frequency_eV": 1.44, "rms_fermi_velocity_1e5_m_per_s": 1.6, "resistivity_times_mean_free_path_1e-16_ohm_m2": 41.6, "lowest_plasma_frequency_eV": 1.33, "highest_plasma_frequency_eV": 1.64, "resistivity_times_mean_free_path_along_best_axis_1e-16_ohm_m2": 32.3, "resistivity_times_mean_free_path_along_worst_axis_1e-16_ohm_m2": 48.5}, "ground_state": {"method": "r²SCAN", "program": "dft", "energy_above_hull_meV_per_atom": 63, "magnetic_order": "antiferromagnetic"}, "notes_on_the_results": {"notes": ["The plasma frequency is 1.33 eV in the ab plane and 1.64 along c, with a root mean square of 1.44. On their own k-mesh, these sums have 0.52 states per eV and atom at the Fermi level.", "The resistivity times λ is 48.5 × 10⁻¹⁶ Ω m² in the ab plane and 32.3 along c, with a harmonic mean of 41.6.", "The remaining notes are on the crystal's structure and ground state.", "In its magnetic order, a distortion strains the crystal by up to 0.4% and shifts atoms by up to 0.04 Å, which is averaged out in the structure that is given."]}, "run_times": {"this_property": ["r²SCAN single point with band energies, 14 runs (24 atoms, 224 k-points, spin-polarised): from 57 s (bands at 45 k-points) to 3.6 min (bands at 320 k-points) on 16 vCPUs (AMD EPYC), summing to 31 min.", "BoltzTraP2, band interpolation and Boltzmann transport, 5 runs (24 atoms): from 4 s (22 bands, 45 irreducible k-points) to 20 s (26 bands, 1,608 irreducible k-points) on 4 vCPUs (AMD EPYC), summing to 40 s.", "Together these used 8.4 vCPU-hours."]}}